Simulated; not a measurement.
{"reaction": "MoI4 + N2O → MoOI4 + N2", "what": "Oxidation in the gas: N2O gives its O to the metal.", "about": "One reaction of two uncharged molecules in the gas. The first is a precursor for atomic layer or chemical vapour deposition, a fragment of one or the product of its earlier exchanges, and the other a co-reactant, etchant, by-product or radical that it may meet. Such reactions run where doses overlap, and are only analogues of those on a surface. The reaction was listed by rule, so the same pair may react faster in another way, and its molecules may never have been made. Each is taken as a monomer, though some, such as BH3 and many of Al's, dimerise. Formulas show which atoms are joined, and no multiple bonds.", "method": {"program": "PySCF 2.15.1, in Gaussian basis sets with density fitting. Elements beyond Kr have scalar-relativistic core potentials, and lighter ones no relativity.", "search": "The learned potential OrbMol-v2 searched each molecule's shapes, conformers and spins. It sought the path from random guesses with the bonds half made, and by drawing the free molecules together, and followed each saddle down on both sides. Isomers of one complex are taken to interconvert freely.", "structures": "The lowest few forms of each molecule and the lowest path's saddles were relaxed in ωB97X-D3(BJ), in def2-TZVP with def2-SVP on C and H. So were that path's intermediates, and the reactants' complex and the deepest one where the potential binds them by over 34 kJ/mol, in one whole spin. That functional also gave the harmonic vibrations (by finite differences), the dipoles, the Mayer bond orders and the Hirshfeld charges, whose free atoms are spherical, spin-restricted Hartree–Fock ones.", "energies": "Single points on those structures in def2-TZVPD, with no counterpoise correction. ωB97M-V is the main method, and each molecule has the spin that is lowest in it. Open shells are unrestricted, and so is a singlet saddle, pair's complex or molecule with a partly filled d shell, where ωB97X-D3(BJ) finds that lower. Those states were tested for stability only in that functional, from which the others start. The d⁰ molecules of Cr, Ru and Os were tested too, unless a doubt says otherwise, but are taken as open shells only where all four functionals prefer that by 8 kJ/mol or more, since exact exchange favours it. Other singlet molecules are restricted and untested. r²SCAN has no exact exchange, and usually puts barriers too low. Spin–orbit coupling is left out, but for the levels of free O, OH and halogen atoms, which are from separate first-order PBE0 runs in our DFT code.", "CCSD(T)": "On restricted Hartree–Fock orbitals with a frozen core, in def2-TZVPP, plus MP2's change on going to def2-QZVPP. It isn't extrapolated to a complete basis. Transition metals' outer s and p shells, and the d shells of Ga to Br and In to I, are correlated in these valence bases with no counterpoise correction, which overbinds their saddles and complexes (by up to 26 kJ/mol, or 39%, in a few tests in MP2).", "thermal_terms": "Ideal gases at 1 bar, of rigid rotors with unscaled harmonic vibrations, each in one conformer. The entropy of modes under about 100 cm⁻¹ is damped by Grimme's formula. All the methods share these terms.", "rates": "Transition-state theory from the free reactants over each saddle, with Eckart's tunnelling. That is in series with their meeting, as hard spheres 5 Å across, and with the products' parting, by detailed balance with such a meeting (or for a single product, with its falling apart at kT/h). They're forward rates, in the limit of high pressure, with any complex in a steady state. An error of 10 kJ/mol changes one eightfold at 300 °C. The shared entropies' error can be tenfold too, and isn't in the spread."}, "known_errors": ["Against measurements on small molecules, ωB97M-V missed three of our five marks. Its reaction enthalpies are off by 7 kJ/mol on average (8%) in 27 cases with no transition metal, which passed, and by 20 (24%) in 14 with one, which missed. Its 16 rates of abstraction are off threefold on average, which passed. Its 12 other rates are off twentyfold, and their changes between like cases by 106%, which missed. The worst are its only two of transition metals: Ti(NMe2)4 with NH3 is ten million times too slow, for no known reason, and Fe(CO)4 with H2, which changes spin, 20,000 times too fast. Its 20 activation energies are off by 7 kJ/mol (42%), which missed. In that order CCSD(T), which lacks that Ti case, is off by 6%, 16%, elevenfold, eightfold and 21%. Four more cases have no calculated rate. Nearly all the rates are of silanes and germanes, and none is of Mo, W, Ru, Rh or Ir, nor of an exchange between centres, a silylation, an addition to an oxo or a transfer of O.", "In 47 random cases with a rate, most of them small, a separate search from other random starts gave one over ten times higher in 1 (2%), by 300,000 times, and over ten times lower in 2.", "DFT refines only the potential's lowest saddle for a stage, unless that fails. "], "molecules": {"MoI4": {"spin": "triplet", "other_spins_over_it_kJ_mol": {"singlet, as one determinant that mixes spins (⟨S²⟩ is 1.01 in ωB97M-V), so the pure spin's gap can be twice this": {"ωB97M-V": 33.4, "PW6B95-D3(BJ)": 30.6, "PBE0-D3(BJ)": 33.5, "r²SCAN-D4": 39.8}}, "charges_e": ["Mo +0.34"], "dipole_D": 0.0, "symmetry_number": 12}, "N2O": {"spin": "singlet", "reacting_bonds": ["N–O 1.18 Å, order 1.74"], "charges_e": ["N +0.22"], "dipole_D": 0.16, "symmetry_number": 1}, "MoOI4": {"spin": "singlet", "reacting_bonds": ["Mo–O 1.63 Å, order 2.17"], "charges_e": ["Mo +0.60"], "dipole_D": 0.46, "symmetry_number": 4}, "N2": {"spin": "singlet", "dipole_D": 0.0, "symmetry_number": 2}}, "reaction_enthalpy_at_298_K_kJ_mol": {"ωB97M-V": -234.8, "PW6B95-D3(BJ)": -229.6, "PBE0-D3(BJ)": -211.1, "r²SCAN-D4": -235.9, "CCSD(T)": -277.9, "range": "66.8 kJ/mol, 28% of their mean size", "signs": "agree"}, "of_which_zero_point_kJ_mol": -7.1, "reaction_entropy_at_298_K_J_mol_K": 0.3, "ωB97M-V_reaction_free_energy_at_1_bar_kJ_mol": {"100 °C": -235.2, "200 °C": -235.8, "300 °C": -236.5, "400 °C": -237.3}, "paths": [{"whole_spin": "singlet", "tries": 560, "path": "The lowest found. A lower one may exist.", "stages": [{"saddle_between": "the reactants' complex and the products' complex, by descents in DFT", "imaginary_mode_cm-1": "1657i", "enthalpy_over_the_free_reactants_at_298_K_kJ_mol": {"ωB97M-V": 154.0, "PW6B95-D3(BJ)": 134.8, "PBE0-D3(BJ)": 140.5, "r²SCAN-D4": 110.5, "range": "43.5 kJ/mol, 32% of their mean size", "signs": "agree"}, "of_which_zero_point_kJ_mol": -7.0, "entropy_at_298_K_J_mol_K": -136.3, "parting": ["N–O 1.43 Å, order 0.78"], "forming": ["Mo–O 1.97 Å, order 0.81"], "charge_on_the_first_reactants_atoms_e": 0.03, "spin_on_them": -0.33, "structure_Å": "Mo 0.00 0.00 0.00; I 2.39 0.84 -0.24; I -1.77 1.19 -1.37; I -0.60 -1.68 1.85; I 0.28 -1.97 -1.68; N -1.11 3.61 1.57; N -1.05 2.58 1.16; O -0.38 1.33 1.40"}]}, {"whole_spin": "triplet", "tries": 576, "path": "None was found, which doesn't show that the reaction is slow.", "lowest_complexes_found": [{"what": "the reactants' complex", "enthalpy_over_the_free_reactants_at_298_K_kJ_mol": {"ωB97M-V": -8.1, "PW6B95-D3(BJ)": -8.9, "PBE0-D3(BJ)": -6.7, "r²SCAN-D4": -4.9, "range": "4.0 kJ/mol, of values near zero", "signs": "agree"}, "entropy_at_298_K_J_mol_K": -110.8, "parting": ["N–O 1.18 Å, order 1.66"], "forming": ["Mo–O 3.47 Å, order 0.03"], "charge_on_the_first_reactants_atoms_e": 0.0, "spin_on_them": 2.0}]}], "rates": {"whole_spin": "singlet", "caution": "Some of these results are doubtful; see the notes after them.", "°C": [100, 200, 300, 400], "log10_rate_constant_cm3_per_molecule_and_s": {"ωB97M-V": [-33.9, -29.8, -26.9, -24.7], "PW6B95-D3(BJ)": [-31.3, -27.7, -25.1, -23.2], "PBE0-D3(BJ)": [-32.1, -28.3, -25.6, -23.7], "r²SCAN-D4": [-27.9, -25.0, -22.9, -21.4], "range": [6.0, 4.8, 4.0, 3.3]}, "ωB97M-V_log10_chance_per_collision": [-24.5, -20.4, -17.5, -15.4], "ωB97M-V_limited_at_300_°C_by": "a saddle", "ωB97M-V_tunnelling_factor_at_the_highest_saddle": [16.0, 3.8, 2.3, 1.8], "notes_on_the_results": {"caution": ["The triplet path has no rate, and may lie lower, so the real rate may be far higher than the one given."]}}, "doubts": ["N2O's saddles are easily missed. In 49 such reactions of carbonyls, half as many tries again raised three rates (6%) by two to six powers of ten, so a far faster path may exist.", "Some of these results are doubtful; see the notes after them."], "notes_on_the_results": {"doubts": ["The singlet saddle mixes spins (⟨S²⟩ is 0.62 in ωB97M-V, for 0), so one determinant describes it poorly, and nothing was projected out.", "The rate is the singlet path's, which the reactants in their lowest spins can reach only by a change of spin. That crossing wasn't calculated, and can make it far slower.", "The triplet path has no rate, and may lie lower, so the real rate may be far higher than the one given."]}, "run_times": ["search over shapes, conformers and spins, with the learned potential OrbMol-v2, 4 runs (2 to 6 atoms): 12 to 19 s each on 4 vCPUs (AMD EPYC, Intel Xeon).", "ωB97X-D3(BJ) relaxations and vibrations, and single points in four functionals, in PySCF (5 atoms): 7,653 s on 16 vCPUs (AMD EPYC).", "ωB97X-D3(BJ) relaxations and vibrations, and single points in four functionals, in PySCF, 2 runs (2 to 3 atoms): 9 to 39 s each on 4 vCPUs (AMD EPYC).", "ωB97X-D3(BJ) relaxations and vibrations, and single points in four functionals, in PySCF (6 atoms): 852 s on 8 vCPUs (AMD EPYC).", "search for a reaction's path, with the learned potential OrbMol-v2, 6 runs (8 atoms): 198 to 392 s each on 16 vCPUs (AMD EPYC, Intel Xeon).", "ωB97X-D3(BJ) saddle search and vibrations, and single points in four functionals, in PySCF (8 atoms): 7,878 s on 16 vCPUs (AMD EPYC).", "ωB97X-D3(BJ) relaxation of a complex, its vibrations, and single points in four functionals, in PySCF (8 atoms): 2,630 s on 16 vCPUs (Intel Xeon).", "CCSD(T) in a triple-zeta basis, and MP2 in that and a quadruple-zeta one, in PySCF (5 atoms): 5,067 s on 32 vCPUs (AMD EPYC).", "CCSD(T) in a triple-zeta basis, and MP2 in that and a quadruple-zeta one, in PySCF, 2 runs (2 to 3 atoms): 11 to 19 s each on 4 vCPUs (AMD EPYC).", "CCSD(T) in a triple-zeta basis, and MP2 in that and a quadruple-zeta one, in PySCF (6 atoms): 3,371 s on 16 vCPUs (AMD EPYC)."]}